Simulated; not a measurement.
{"series": "Sb clusters on monolayer MoTe₂", "what_changes": "the number of atoms", "about": "These values are gathered from the members' own records, and the series may have further members that aren't given here. A pair of members is compared in the methods that have both. The methods disagree on it if two put it in opposite orders, each by more than any stated margin, and it's otherwise too close to tell if one is within that margin. Signs are counted likewise. A percentage is null where the mean size is within the margin. Agreement between methods doesn't show that they're right.", "quantities": [{"quantity": "heaped less flat, for the whole cluster (positive if flat is lower), in eV", "methods_and_checks": ["Slab DFT in our DFT code, on the lowest flat and heaped clusters that a search with learned potentials and DFT found. Each semilocal method relaxed those, and any hybrid's or VASP's values are single points. A positive binding is a gain. One that breaks or much stretches a bond of the slab counts as reacted, and is used only where no other was found, or where most clusters react. A cluster is heaped if an atom sits on top of others, or stands over 1.2 Å above one and clearly further from the slab, so an upright one counts. Any other is called flat, and can be tilted, puckered or even three-dimensional. Either may be a saddle. This method missed our own marks against measurements. In r²SCAN+rVV10, dimers' binding on metals had a median error of 47% (0.09 eV; always guessing the measured median gives 34%), too strong in 6 of 14, with the right sign in 10 of 11 changes over 0.1 eV. Lone atoms' binding, nearly all on metals, had a median error of 26% (0.53 eV; always guessing the measured median gives 15%), too strong in 21 of 26, with the right sign in 48 of 62 changes over 0.1 eV. Whether the flat cluster of six is the lower gave the observed wetting in 50 of 59 pairs, and wrongly said 'wets' in 9 and 'does not wet' in 0, while guessing that metals alone are wetted gets 50. No nitride, silica or passivated face was among these. The search can miss a form's lowest cluster, and the slab, its mesh or a sheet's cell can be too small. A search of twice the effort from another seed, on 25 random pairs whose surface mostly stays intact, ended over 0.1 eV lower for 8 of 129 structures and as much higher for 1 (by at most 1.2 eV, or 11% of that one's binding against free atoms). It found 6 forms that the first hadn't, and missed 3. With a denser mesh (and a metal one layer thicker) or a wider sheet, the binding per atom of 12 clusters of four against free atoms moved by at most 0.09 eV (2%). Heaped less flat moved by at most 0.11 eV (10% of its mean size), but for one case whose new search missed the lowest heap, by 2.0 eV."], "members": [{"member": "2 atoms", "r²SCAN+rVV10": 0.08, "PBEsol": 0.05, "HSE06+D3(BJ)": 0.18}, {"member": "3 atoms", "r²SCAN+rVV10": 0.29}, {"member": "4 atoms", "r²SCAN+rVV10": -1.58, "PBEsol": -1.75, "rev-vdW-DF2": -1.61, "HSE06+D3(BJ)": -1.45}, {"member": "5 atoms", "r²SCAN+rVV10": -0.88, "PBEsol": -0.94, "rev-vdW-DF2": -0.76}, {"member": "6 atoms", "note": "Its flat form's atoms differ in height by 1.1 Å, so that form isn't a level layer.", "r²SCAN+rVV10": -1.83, "PBEsol": -1.73, "rev-vdW-DF2": -1.57, "HSE06+D3(BJ)": -1.72}], "agreement": {"margin": 0.05, "all methods": {"on_each_member's_sign": {"agree": 3, "disagree": 0, "too_close_to_tell": 1}, "on_each_pair's_order": {"agree": 5, "disagree": 0, "too_close_to_tell": 1}}, "PBEsol against r²SCAN+rVV10": {"on_each_member's_sign": {"agree": 3, "disagree": 0, "too_close_to_tell": 1}, "on_each_pair's_order": {"agree": 5, "disagree": 0, "too_close_to_tell": 1}, "mean_difference": -0.04, "mean_absolute_difference_as_percent_of_the_mean_size": 8.2, "mean_absolute_difference_in_changes_between_members_as_percent_of_their_mean_size": 13.1}, "HSE06+D3(BJ) against r²SCAN+rVV10": {"on_each_member's_sign": {"agree": 3, "disagree": 0}, "on_each_pair's_order": {"agree": 3, "disagree": 0}, "mean_difference": 0.113, "mean_absolute_difference_as_percent_of_the_mean_size": 9.7, "mean_absolute_difference_in_changes_between_members_as_percent_of_their_mean_size": 1.6}, "rev-vdW-DF2 against r²SCAN+rVV10": {"on_each_member's_sign": {"agree": 3, "disagree": 0}, "on_each_pair's_order": {"agree": 2, "disagree": 0, "too_close_to_tell": 1}, "mean_difference": 0.117, "mean_absolute_difference_as_percent_of_the_mean_size": 9.6, "mean_absolute_difference_in_changes_between_members_as_percent_of_their_mean_size": 30.5}}}, {"quantity": "binding of the last atom, against a lone adatom, in eV", "methods_and_checks": ["Slab DFT in our DFT code, on the lowest flat and heaped clusters that a search with learned potentials and DFT found. Each semilocal method relaxed those, and any hybrid's or VASP's values are single points. A positive binding is a gain. One that breaks or much stretches a bond of the slab counts as reacted, and is used only where no other was found, or where most clusters react. A cluster is heaped if an atom sits on top of others, or stands over 1.2 Å above one and clearly further from the slab, so an upright one counts. Any other is called flat, and can be tilted, puckered or even three-dimensional. Either may be a saddle. This method missed our own marks against measurements. In r²SCAN+rVV10, dimers' binding on metals had a median error of 47% (0.09 eV; always guessing the measured median gives 34%), too strong in 6 of 14, with the right sign in 10 of 11 changes over 0.1 eV. Lone atoms' binding, nearly all on metals, had a median error of 26% (0.53 eV; always guessing the measured median gives 15%), too strong in 21 of 26, with the right sign in 48 of 62 changes over 0.1 eV. Whether the flat cluster of six is the lower gave the observed wetting in 50 of 59 pairs, and wrongly said 'wets' in 9 and 'does not wet' in 0, while guessing that metals alone are wetted gets 50. No nitride, silica or passivated face was among these. The search can miss a form's lowest cluster, and the slab, its mesh or a sheet's cell can be too small. A search of twice the effort from another seed, on 25 random pairs whose surface mostly stays intact, ended over 0.1 eV lower for 8 of 129 structures and as much higher for 1 (by at most 1.2 eV, or 11% of that one's binding against free atoms). It found 6 forms that the first hadn't, and missed 3. With a denser mesh (and a metal one layer thicker) or a wider sheet, the binding per atom of 12 clusters of four against free atoms moved by at most 0.09 eV (2%). Heaped less flat moved by at most 0.11 eV (10% of its mean size), but for one case whose new search missed the lowest heap, by 2.0 eV."], "members": [{"member": "2 atoms", "r²SCAN+rVV10": 2.41, "PBEsol": 2.56, "rev-vdW-DF2": 2.56, "HSE06+D3(BJ)": 2.23}, {"member": "3 atoms", "r²SCAN+rVV10": 2.29, "PBEsol": 2.35, "rev-vdW-DF2": 2.15}, {"member": "4 atoms", "r²SCAN+rVV10": 3.35, "PBEsol": 3.46, "rev-vdW-DF2": 3.26}, {"member": "5 atoms", "r²SCAN+rVV10": 1.36, "PBEsol": 1.46, "rev-vdW-DF2": 1.36}, {"member": "6 atoms", "note": "Its flat form's atoms differ in height by 1.1 Å, so that form isn't a level layer.", "r²SCAN+rVV10": 2.43, "PBEsol": 2.58, "rev-vdW-DF2": 2.41}], "agreement": {"margin": 0.05, "all methods": {"on_each_member's_sign": {"agree": 5, "disagree": 0}, "on_each_pair's_order": {"agree": 9, "disagree": 0, "too_close_to_tell": 1}}, "PBEsol against r²SCAN+rVV10": {"on_each_member's_sign": {"agree": 5, "disagree": 0}, "on_each_pair's_order": {"agree": 9, "disagree": 0, "too_close_to_tell": 1}, "mean_difference": 0.114, "mean_absolute_difference_as_percent_of_the_mean_size": 4.8, "mean_absolute_difference_in_changes_between_members_as_percent_of_their_mean_size": 5.6}, "rev-vdW-DF2 against r²SCAN+rVV10": {"on_each_member's_sign": {"agree": 5, "disagree": 0}, "on_each_pair's_order": {"agree": 9, "disagree": 0, "too_close_to_tell": 1}, "mean_difference": -0.02, "mean_absolute_difference_as_percent_of_the_mean_size": 3.4, "mean_absolute_difference_in_changes_between_members_as_percent_of_their_mean_size": 16.3}}}]}